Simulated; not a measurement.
{"formula": "Na8Sb2Po", "space_group": "Immm", "property": "band gap", "method": {"name": "HSE06, without phonons or spin–orbit coupling, but for the values that name the coupling", "program": "dft", "known_error": "In our tests on 27 semiconductors to which it gave under 1 eV, HSE06 missed the measured gap by 0.2 eV on average."}, "notes": ["The change that spin–orbit coupling makes to the gap is from HSE06 made self-consistent with it.", "In our tests on 16 gaps under 4 eV, HSE06 with the coupling was 0.2 eV narrower than measured on average, and it can be 1 eV narrower in an ionic crystal.", "Coordinates of k are in the reciprocal axes of the conventional cell.", "The remaining notes are on the crystal's structure and ground state.", "Nearly all the compounds of Po from which the hull is built are copies of like elements' compounds, so a missing competing phase is likelier than usual."], "values": {"band_gap_eV": 0.78, "gap_type": "indirect", "valence_top_at": "zone-boundary point k = (0, 0, 1)", "conduction_bottom_at": "Γ", "least_direct_gap_eV": 0.83, "least_direct_gap_at": "Γ", "band_gap_with_spin_orbit_eV": 0.66, "gap_type_with_spin_orbit": "direct, or nearly so", "least_direct_gap_with_spin_orbit_eV": 0.66}, "structure": {"cell": {"a": 5.227, "b": 7.487, "c": 15.721}, "sites": [["Na", "4g", 0, 0.2891, 0], ["Na", "4i", 0, 0, 0.177], ["Na", "8l", 0, 0.2299, 0.3422], ["Sb", "4j", 0.5, 0, 0.3211], ["Po", "2b", 0, 0.5, 0.5]], "relaxed_in": "r²SCAN+rVV10", "starting_structure": "a guess, made by putting other elements into another crystal's structure, with its cell estimated from like compounds, by learned potentials and a fit to DFT's volumes"}, "ground_state": {"method": "r²SCAN+rVV10", "program": "dft", "energy_above_hull_meV_per_atom": 9, "band_gap_eV": 0.73, "band_gap_with_spin_orbit_eV": 0.66, "magnetic_order": "none"}, "notes_on_the_results": {"notes": ["The coupling changes the ground state's gap by at most a third, and on average narrows its direct gaps by under a third of the least one, so the bands are taken not to be inverted by it."]}, "run_times": {"this_property": ["HSE06 single point with band energies, 3 runs (11 atoms, bands at 2 k-points): from 9 s (16 k-points) to 51 s (48 k-points) on 16 vCPUs, summing to 80 s.", "HSE06+SOC single point (11 atoms, 32 k-points): 7.8 min on 16 vCPUs (Intel Xeon).", "Together these used 2.4 vCPU-hours."]}}